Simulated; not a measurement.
{"material": "amorphous Si₅₄Mg₃₀Al₁₆ oxide", "family": "silicate, aluminate and oxynitride glasses", "design": {"Al": 16, "Mg": 30, "Sr": 0, "La": 0, "Y": 0, "Sc": 0, "Ta": 0, "Ti": 0, "nitrogen": 0}, "nominal_atomic_percent": {"Si": 20.61, "Mg": 11.45, "Al": 6.11, "O": 61.83}, "method": "One small cell of this glass, which a learned potential quenched from the melt. r²SCAN in the DFT code relaxed the atoms without spin, in a cell whose volume the potential had set, and HSE06 was run on the result. A gap lies between a cell's highest filled and lowest empty levels at Γ, so tail and defect states count. The formation energy is from the elements' crystals and O₂ and N₂ molecules, with no correction. The quench is many orders of magnitude faster than any real melt's, and the glass has no hydrogen or pores, so a deposited film may be denser or lighter. This composition may crystallise or unmix when it is really melted.", "check_against_measurements": "None of these values has been checked against measurements.", "atoms_in_the_cell": {"Al": 6, "Mg": 9, "O": 50, "Si": 16}, "shows_crystalline_order": false, "formation_energy_ev_per_atom": -2.96, "r2scan_gap_ev": 3.406, "hse06_gap_ev": 4.459, "relaxation": {"converged": true, "steps": 5, "energy_change_ev": -0.083, "largest_force_left_ev_per_angstrom": 0.042}, "structure_from_the_learned_potential": {"cubic_cell_side_angstrom": 10.21, "positions_angstrom": {"Al": [[7.286, 3.921, 6.968], [7.719, 0.057, 8.185], [8.618, 3.54, 2.038], [6.094, 6.6, 7.211], [9.477, 6.538, 1.827], [1.632, 8.521, 2.462]], "Mg": [[1.648, 6.95, 9.964], [4.832, 5.261, 9.313], [8.362, 5.568, 4.783], [9.927, 8.79, 9.401], [0.889, 3.502, 3.064], [4.896, 1.803, 6.295], [0.835, 1.992, 9.574], [2.434, 3.321, 6.631], [0.15, 5.734, 7.355]], "O": [[7.89, 3.971, 3.658], [9.03, 3.863, 6.757], [2.863, 4.135, 2.655], [5.817, 7.639, 1.052], [8.279, 0.03, 2.306], [0.694, 7.457, 1.386], [6.461, 2.936, 5.717], [6.544, 1.774, 3.344], [6.698, 9.624, 4.396], [3.535, 5.571, 4.861], [9.389, 9.763, 7.663], [1.77, 8.919, 9.548], [5.343, 4.127, 3.539], [8.937, 7.046, 3.454], [6.329, 6.644, 8.962], [5.593, 9.986, 2.091], [3.367, 8.482, 2.147], [0.11, 6.897, 8.83], [9.487, 9.02, 5.148], [5.91, 7.987, 6.279], [1.489, 3.419, 0.584], [9.863, 6.449, 5.67], [4.283, 9.984, 5.497], [2.045, 5.241, 7.019], [2.881, 1.202, 9.733], [3.499, 9.839, 7.785], [9.499, 1.32, 5.818], [3.946, 2.634, 7.817], [7.988, 1.695, 8.729], [0.893, 2.497, 7.609], [9.799, 4.83, 2.111], [3.638, 2.929, 5.079], [4.48, 5.871, 7.383], [4.36, 9.308, 10.093], [1.519, 10.006, 6.13], [1.307, 7.762, 3.996], [6.442, 0.266, 6.923], [3.069, 5.709, 0.269], [9.732, 2.185, 2.353], [0.832, 3.337, 5.085], [0.814, 10.076, 2.519], [6.529, 3.861, 8.566], [8.232, 6.874, 0.685], [5.614, 1.679, 9.703], [7.537, 3.196, 0.741], [2.93, 7.734, 6.275], [7.561, 8.951, 9.392], [9.958, 0.534, 0.221], [7.094, 5.524, 6.306], [4.094, 3.53, 0.164]], "Si": [[9.767, 0.604, 1.838], [5.888, 9.463, 5.761], [10.038, 7.606, 4.566], [4.136, 2.229, 9.359], [6.833, 0.214, 3.001], [2.983, 9.332, 6.349], [10.138, 2.742, 6.298], [10.078, 10.058, 6.208], [3.813, 4.175, 4.063], [3.06, 9.795, 9.326], [2.791, 4.253, 0.936], [6.535, 3.181, 4.091], [6.983, 2.614, 9.57], [7.021, 7.576, 10.133], [3.212, 6.136, 6.371], [4.731, 8.815, 1.383]]}}, "structure_relaxed_by_dft": {"cubic_cell_side_angstrom": 10.21, "positions_angstrom": {"Al": [[7.3, 3.91, 6.957], [7.725, 0.039, 8.183], [8.623, 3.541, 2.041], [6.078, 6.588, 7.208], [9.479, 6.544, 1.815], [1.637, 8.513, 2.479]], "Mg": [[1.628, 6.956, 9.963], [4.793, 5.287, 9.325], [8.293, 5.646, 4.737], [9.949, 8.779, 9.382], [0.875, 3.503, 3.096], [4.877, 1.806, 6.297], [0.846, 1.982, 9.584], [2.426, 3.342, 6.645], [0.134, 5.769, 7.346]], "O": [[7.888, 3.984, 3.665], [9.041, 3.843, 6.777], [2.862, 4.139, 2.668], [5.828, 7.647, 1.066], [8.279, 0.013, 2.288], [0.694, 7.468, 1.387], [6.461, 2.919, 5.707], [6.568, 1.783, 3.319], [6.696, 9.632, 4.388], [3.54, 5.577, 4.857], [9.392, 9.751, 7.654], [1.782, 8.934, 9.558], [5.348, 4.125, 3.537], [8.936, 7.074, 3.431], [6.308, 6.642, 8.965], [5.587, 10.006, 2.074], [3.37, 8.486, 2.134], [0.118, 6.915, 8.813], [9.483, 9.016, 5.138], [5.917, 7.979, 6.267], [1.497, 3.408, 0.601], [9.818, 6.441, 5.656], [4.277, 9.981, 5.488], [2.024, 5.255, 7.011], [2.901, 1.203, 9.756], [3.509, 9.875, 7.787], [9.518, 1.322, 5.808], [3.949, 2.646, 7.832], [7.991, 1.682, 8.716], [0.903, 2.493, 7.619], [9.801, 4.828, 2.114], [3.636, 2.945, 5.093], [4.466, 5.856, 7.379], [4.385, 9.29, 10.073], [1.515, 9.989, 6.141], [1.308, 7.744, 4.011], [6.431, 0.26, 6.913], [3.058, 5.709, 0.284], [9.729, 2.184, 2.367], [0.852, 3.338, 5.111], [0.8, 10.062, 2.552], [6.537, 3.845, 8.555], [8.231, 6.843, 0.658], [5.623, 1.67, 9.705], [7.553, 3.192, 0.73], [2.936, 7.732, 6.307], [7.562, 8.937, 9.386], [9.973, 0.534, 0.238], [7.076, 5.511, 6.301], [4.104, 3.537, 0.17]], "Si": [[9.776, 0.604, 1.851], [5.88, 9.457, 5.755], [10.031, 7.598, 4.559], [4.145, 2.228, 9.375], [6.839, 0.216, 2.983], [2.982, 9.335, 6.363], [10.152, 2.735, 6.307], [10.07, 10.054, 6.198], [3.822, 4.181, 4.07], [3.069, 9.799, 9.337], [2.792, 4.249, 0.941], [6.548, 3.178, 4.088], [6.986, 2.604, 9.56], [7.023, 7.568, 10.132], [3.199, 6.131, 6.366], [4.736, 8.818, 1.376]]}}, "run_times": ["a learned potential's quench at 7 K/ps in LAMMPS, 4 melts to a run, 4 runs (398 to 401 atoms): 3,925 to 5,090 s each on 4 vCPUs (AMD EPYC).", "a learned potential's quench of 6 small cells in LAMMPS (79 atoms): 285 s on 4 vCPUs (AMD EPYC).", "r²SCAN relaxation, 6 runs (79 to 81 atoms): 26 to 62 s each on 16 vCPUs (Intel Xeon).", "r²SCAN single point, 6 runs (79 to 81 atoms): 8 to 13 s each on 16 vCPUs (Intel Xeon).", "HSE06 single point, 6 runs (79 to 81 atoms): 21 to 46 s each on 16 vCPUs (Intel Xeon)."]}